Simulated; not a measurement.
{"series": "Vacancies, alone or with a guest, diffusing along the coincidence interface of tetragonal MoSi2(110) with N-terminated WC-type TaN(0001)", "what_changes": "the moving element", "about": "These values are gathered from the members' own records, and the series may have further members that aren't given here. A pair of members is compared in the methods that have both. The methods disagree on it if two put it in opposite orders, each by more than any stated margin, and it's otherwise too close to tell if one is within that margin. Signs are counted likewise. A percentage is null where the mean size is within the margin. Agreement between methods doesn't show that they're right.", "quantities": [{"quantity": "migration barrier in the easiest direction, in eV", "methods_and_checks": ["r²SCAN forms and saddles in the DFT code, from a learned potential's search, with the other methods as single points on those structures, scaled to their own lattices. They're at 0 K, with one defect in a small periodic cell. Each migration barrier counts from the lowest state in its own cell, so an interface that binds the mover can have a higher one than the crystal and still carry more. A migration barrier leaves out the cost of forming the defect. Antisites weren't sought beside a guest, while one of the host's own defects stands for any small group that was found with that atom less or more. Guests weren't tried inside the liner or cap. This sort missed its lab check, of activation energies along wires' interfaces. Differences between liners or caps were off by 0.39 eV, or 128% of their measured size. Real liners and caps are often amorphous, and ours are crystals. The clean interface already has Si near a site of the crystal's Mo (0.3 Å from the plane). Sites here are named by their atoms in the clean cell. So a guest or vacancy in such an atom's place is really on the other sublattice, and its binding includes that antisite's removal, while the other element in its place restores the crystal's order."], "members": [{"member": "the Si vacancy", "r²SCAN": 1.44, "PBEsol": 1.5, "RPBE": 1.45}, {"member": "S in place of Si, with one Si vacancy", "r²SCAN": 2.3, "PBEsol": 2.07, "RPBE": 1.89}, {"member": "the Mo vacancy", "note": "For the Mo vacancy, at the interface: in this narrow cell it can travel through its periodic image, by a closed row of displaced atoms or by leaving a part of itself behind, which is no lone defect's route. Such forms, and the hops whose proposed paths do so, were set aside. The migration barrier in the easiest direction may be too high, as a route that might be lower wasn't finished.", "r²SCAN": 2.46, "PBEsol": 2.84, "RPBE": 2.3}], "agreement": {"margin": 0.05, "all methods": {"on_each_member's_sign": {"agree": 3, "disagree": 0}, "on_each_pair's_order": {"agree": 3, "disagree": 0}}, "PBEsol against r²SCAN": {"on_each_member's_sign": {"agree": 3, "disagree": 0}, "on_each_pair's_order": {"agree": 3, "disagree": 0}, "mean_difference": 0.07, "mean_absolute_difference_as_percent_of_the_mean_size": 10.8, "mean_absolute_difference_in_changes_between_members_as_percent_of_their_mean_size": 59.8}, "RPBE against r²SCAN": {"on_each_member's_sign": {"agree": 3, "disagree": 0}, "on_each_pair's_order": {"agree": 3, "disagree": 0}, "mean_difference": -0.187, "mean_absolute_difference_as_percent_of_the_mean_size": 9.4, "mean_absolute_difference_in_changes_between_members_as_percent_of_their_mean_size": 41.2}}}, {"quantity": "segregation energy of the lowest state, in eV (negative where it's bound)", "methods_and_checks": ["r²SCAN forms and saddles in the DFT code, from a learned potential's search, with the other methods as single points on those structures, scaled to their own lattices. They're at 0 K, with one defect in a small periodic cell. Each migration barrier counts from the lowest state in its own cell, so an interface that binds the mover can have a higher one than the crystal and still carry more. A migration barrier leaves out the cost of forming the defect. Antisites weren't sought beside a guest, while one of the host's own defects stands for any small group that was found with that atom less or more. Guests weren't tried inside the liner or cap. This sort missed its lab check, of activation energies along wires' interfaces. Differences between liners or caps were off by 0.39 eV, or 128% of their measured size. Real liners and caps are often amorphous, and ours are crystals. The perfect crystal's energy, from which a segregation energy counts, is corrected to a cell of 432 sites, by a method's own change there, or else by that of r²SCAN (or RPBE, for RPBE+D4). In MoSi2 and WSi2 a defect's energy can converge slowly with the cell's size. So a weak binding's sign may differ at a lower coverage. The clean interface already has Si near a site of the crystal's Mo (0.3 Å from the plane). Sites here are named by their atoms in the clean cell. So a guest or vacancy in such an atom's place is really on the other sublattice, and its binding includes that antisite's removal, while the other element in its place restores the crystal's order."], "members": [{"member": "the Si vacancy", "r²SCAN": -1.13, "PBEsol": -1.3, "RPBE": -1.18}, {"member": "S in place of Si, with one Si vacancy", "r²SCAN": -1.38, "PBEsol": -1.19, "RPBE": -1.27}, {"member": "the Mo vacancy", "note": "For the Mo vacancy, at the interface: in this narrow cell it can travel through its periodic image, by a closed row of displaced atoms or by leaving a part of itself behind, which is no lone defect's route. Such forms, and the hops whose proposed paths do so, were set aside. The migration barrier in the easiest direction may be too high, as a route that might be lower wasn't finished.", "r²SCAN": -2.91, "PBEsol": -2.86, "RPBE": -2.64}], "agreement": {"margin": 0.05, "all methods": {"on_each_member's_sign": {"agree": 3, "disagree": 0}, "on_each_pair's_order": {"agree": 2, "disagree": 1}}, "PBEsol against r²SCAN": {"on_each_member's_sign": {"agree": 3, "disagree": 0}, "on_each_pair's_order": {"agree": 2, "disagree": 1}, "mean_difference": 0.0233, "mean_absolute_difference_as_percent_of_the_mean_size": 7.6, "mean_absolute_difference_in_changes_between_members_as_percent_of_their_mean_size": 20.2}, "RPBE against r²SCAN": {"on_each_member's_sign": {"agree": 3, "disagree": 0}, "on_each_pair's_order": {"agree": 3, "disagree": 0}, "mean_difference": 0.11, "mean_absolute_difference_as_percent_of_the_mean_size": 7.9, "mean_absolute_difference_in_changes_between_members_as_percent_of_their_mean_size": 18.0}}}, {"quantity": "migration barrier in the easiest direction less the perfect crystal's, in eV", "methods_and_checks": ["r²SCAN forms and saddles in the DFT code, from a learned potential's search, with the other methods as single points on those structures, scaled to their own lattices. They're at 0 K, with one defect in a small periodic cell. Each migration barrier counts from the lowest state in its own cell, so an interface that binds the mover can have a higher one than the crystal and still carry more. A migration barrier leaves out the cost of forming the defect. Antisites weren't sought beside a guest, while one of the host's own defects stands for any small group that was found with that atom less or more. Guests weren't tried inside the liner or cap. This sort missed its lab check, of activation energies along wires' interfaces. Differences between liners or caps were off by 0.39 eV, or 128% of their measured size. Real liners and caps are often amorphous, and ours are crystals. The clean interface already has Si near a site of the crystal's Mo (0.3 Å from the plane). Sites here are named by their atoms in the clean cell. So a guest or vacancy in such an atom's place is really on the other sublattice, and its binding includes that antisite's removal, while the other element in its place restores the crystal's order."], "members": [{"member": "the Si vacancy", "r²SCAN": 0.87, "PBEsol": 0.92, "RPBE": 0.92}, {"member": "S in place of Si, with one Si vacancy", "r²SCAN": 1.15, "PBEsol": 0.95, "RPBE": 0.85}, {"member": "the Mo vacancy", "note": "For the Mo vacancy, at the interface: in this narrow cell it can travel through its periodic image, by a closed row of displaced atoms or by leaving a part of itself behind, which is no lone defect's route. Such forms, and the hops whose proposed paths do so, were set aside. The migration barrier in the easiest direction may be too high, as a route that might be lower wasn't finished.", "r²SCAN": -3.45, "PBEsol": -2.78, "RPBE": -3.03}], "agreement": {"margin": 0.05, "all methods": {"on_each_member's_sign": {"agree": 3, "disagree": 0}, "on_each_pair's_order": {"agree": 2, "disagree": 1}}, "PBEsol against r²SCAN": {"on_each_member's_sign": {"agree": 3, "disagree": 0}, "on_each_pair's_order": {"agree": 2, "disagree": 0, "too_close_to_tell": 1}, "mean_difference": 0.173, "mean_absolute_difference_as_percent_of_the_mean_size": 16.8, "mean_absolute_difference_in_changes_between_members_as_percent_of_their_mean_size": 18.9}, "RPBE against r²SCAN": {"on_each_member's_sign": {"agree": 3, "disagree": 0}, "on_each_pair's_order": {"agree": 2, "disagree": 1}, "mean_difference": 0.0567, "mean_absolute_difference_as_percent_of_the_mean_size": 14.1, "mean_absolute_difference_in_changes_between_members_as_percent_of_their_mean_size": 15.7}}}, {"quantity": "activation energy of that mover's dilute flux in the easiest direction less the perfect crystal's, in eV (with the segregation energy counted)", "methods_and_checks": ["r²SCAN forms and saddles in the DFT code, from a learned potential's search, with the other methods as single points on those structures, scaled to their own lattices. They're at 0 K, with one defect in a small periodic cell. Each migration barrier counts from the lowest state in its own cell, so an interface that binds the mover can have a higher one than the crystal and still carry more. A migration barrier leaves out the cost of forming the defect. Antisites weren't sought beside a guest, while one of the host's own defects stands for any small group that was found with that atom less or more. Guests weren't tried inside the liner or cap. This sort missed its lab check, of activation energies along wires' interfaces. Differences between liners or caps were off by 0.39 eV, or 128% of their measured size. Real liners and caps are often amorphous, and ours are crystals. The perfect crystal's energy, from which a segregation energy counts, is corrected to a cell of 432 sites, by a method's own change there, or else by that of r²SCAN (or RPBE, for RPBE+D4). In MoSi2 and WSi2 a defect's energy can converge slowly with the cell's size. So a weak binding's sign may differ at a lower coverage. The clean interface already has Si near a site of the crystal's Mo (0.3 Å from the plane). Sites here are named by their atoms in the clean cell. So a guest or vacancy in such an atom's place is really on the other sublattice, and its binding includes that antisite's removal, while the other element in its place restores the crystal's order."], "members": [{"member": "the Si vacancy", "r²SCAN": -0.26, "PBEsol": -0.38, "RPBE": -0.26}, {"member": "S in place of Si, with one Si vacancy", "r²SCAN": -0.23, "PBEsol": -0.24, "RPBE": -0.43}, {"member": "the Mo vacancy", "note": "For the Mo vacancy, at the interface: in this narrow cell it can travel through its periodic image, by a closed row of displaced atoms or by leaving a part of itself behind, which is no lone defect's route. Such forms, and the hops whose proposed paths do so, were set aside. The migration barrier in the easiest direction may be too high, as a route that might be lower wasn't finished.", "r²SCAN": -6.36, "PBEsol": -5.65, "RPBE": -5.67}], "agreement": {"margin": 0.05, "all methods": {"on_each_member's_sign": {"agree": 3, "disagree": 0}, "on_each_pair's_order": {"agree": 2, "disagree": 1}}, "PBEsol against r²SCAN": {"on_each_member's_sign": {"agree": 3, "disagree": 0}, "on_each_pair's_order": {"agree": 2, "disagree": 0, "too_close_to_tell": 1}, "mean_difference": 0.193, "mean_absolute_difference_as_percent_of_the_mean_size": 12.3, "mean_absolute_difference_in_changes_between_members_as_percent_of_their_mean_size": 13.5}, "RPBE against r²SCAN": {"on_each_member's_sign": {"agree": 3, "disagree": 0}, "on_each_pair's_order": {"agree": 2, "disagree": 0, "too_close_to_tell": 1}, "mean_difference": 0.163, "mean_absolute_difference_as_percent_of_the_mean_size": 13.0, "mean_absolute_difference_in_changes_between_members_as_percent_of_their_mean_size": 14.5}}}]}